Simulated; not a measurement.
{"title": "Diffusion of Re through TiSi, as an interstitial", "series": ["Guests in TiSi, between the sites", "Re in silicides, between the sites"], "method": "Plane-wave PAW DFT in our DFT code, in a neutral periodic cell of the ideal crystal, of fixed size, at 0 K, with no zero-point energy or spin–orbit coupling. The learned potential PET-MAD-S 1.6 proposed starting structures, and gives none of the values. r²SCAN relaxed them with quicker settings: a 2×2×2 k-mesh, a smearing of 0.2 eV, coarser grids, larger cores for a host's late metals, and plane waves that fade out around 390 eV. r²SCAN's energies are single points at those structures, on a 6×6×5 mesh (interpolated from a coarser one) with that cutoff at 450 eV and a search for lower electronic and magnetic states, and are extrapolated from a smearing of 0.1 eV to none. PBEsol, RPBE and optB86b-vdW gave single points on the coarse mesh, with spin only where r²SCAN has moments and with those structures stretched to each one's own lattice, and take r²SCAN's correction for the mesh.", "search": "The potential found 20 forms and tried 95 paths between them. r²SCAN then made 29 relaxations, screened the saddles that could matter by single points, and made 18 climbing-image elastic bands, from bent starts. No saddle's vibrations were calculated. The search lets the guest push out a host atom that stays near, but adds no other defect to the ideal crystal. This is diffusion through the perfect lattice, while in a real film grain boundaries are often much faster.", "definitions": "The migration barrier is the highest saddle of the lowest path found on which the guest can travel without end, over the defect's lowest form. The highest saddle over the guest's own element is the solution energy plus the barrier. The guest comes from hexagonal close-packed Re. A relaxation volume is by how much the defect would swell the crystal at a fixed shape (which the bulk modulus also assumes), and directions are on the conventional cell's three axes.", "known_errors": "Interstitials' barriers in compounds haven't been checked against measurements. In tests, a final mesh 1.6 times as dense moved 9 barriers by 0.01 eV on average (0.4% of their size, and 0.03 eV at most), and 21 vacancies' formation energies by 0.03 eV on average (1.4% of their size, and 0.13 eV at most). Cells of twice the size moved 14 barriers by 0.09 eV on average (3.0% of their size, and 0.39 eV at most), and 12 vacancies' formation energies by 0.07 eV on average (2.3% of their size, and 0.29 eV at most). VASP in our DFT code's place moved 7 barriers by 0.01 eV on average (0.3% of their size, and 0.02 eV at most), and 4 vacancies' formation energies by 0.01 eV on average (0.3% of their size, and 0.02 eV at most). The search can miss a lower path or form. Of 53 routes that a test searched again, twice as hard and with other potentials, 4 ended with a saddle or a resting form over 0.1 eV lower, and 2 with one that much higher, by up to 23% of the barrier. ", "host": {"name": "TiSi", "structure": "FeB type", "space_group": "Pnma (62)", "r²SCAN lattice constants, Å": [6.507, 3.631, 4.99], "r²SCAN bulk modulus, GPa": 155, "supercell": "96 sites, at least 11.91 Å from their images", "formation energy, eV per atom": {"r²SCAN": -0.81, "PBEsol": -0.85, "RPBE": -0.74, "optB86b-vdW": -0.77}, "r²SCAN mean Bader charges, e": {"Ti": 1.26, "Si": -1.26}, "r²SCAN chemical potentials, in eV from the pure elements'": {"Ti-rich": {"Ti": 0.0, "Si": -1.61}, "Si-rich": {"Ti": -1.61, "Si": 0.0}}}, "values": {"migration barrier, eV": {"r²SCAN": 1.23, "PBEsol": 1.12, "RPBE": 1.21, "optB86b-vdW": 1.1}, "solution energy, eV": {"r²SCAN": 5.02, "PBEsol": 5.02, "RPBE": 4.68, "optB86b-vdW": 4.9}, "highest saddle over the guest's own element, eV": {"r²SCAN": 6.26, "PBEsol": 6.14, "RPBE": 5.88, "optB86b-vdW": 6.0}, "directions": "That barrier is for travel along [0 1 0] or any equivalent.", "migration barrier in all three dimensions, eV": {"r²SCAN": 1.74, "PBEsol": 1.6, "RPBE": 1.67, "optB86b-vdW": 1.56}, "with the guest never resting on a host atom's site": {"lowest such form over the lowest of all, eV": {"r²SCAN": 0.25, "PBEsol": 0.28, "RPBE": 0.27, "optB86b-vdW": 0.27}, "migration barrier from that form, eV": {"r²SCAN": 0.98, "PBEsol": 0.84, "RPBE": 0.93, "optB86b-vdW": 0.83}}, "agreement": "r²SCAN, PBEsol, RPBE and optB86b-vdW put the migration barrier from 1.10 to 1.23 eV, a spread of 11% of r²SCAN's value."}, "rates": {"about": "Each is log₁₀ of a rate in s⁻¹, as ν exp(−E/kT) with that functional's energy. ν is 2.1 THz, the frequency in a sine-shaped well of the limiting hop's r²SCAN height, length and mass. That leaves out the entropy and the number of equivalent hops, which can add two or more decades, and an error of 0.1 eV is 0.75 decades at 400 °C.", "one interstitial's passages over the highest saddle": {"100 °C": {"r²SCAN": -4.3, "PBEsol": -2.8, "RPBE": -4.0, "optB86b-vdW": -2.6}, "400 °C": {"r²SCAN": 3.1, "PBEsol": 3.9, "RPBE": 3.3, "optB86b-vdW": 4.1}, "800 °C": {"r²SCAN": 6.5, "PBEsol": 7.1, "RPBE": 6.6, "optB86b-vdW": 7.1}}}, "the lowest form, in r²SCAN": {"form": "The guest is on a site of Si, 0.11 Å from its centre. An atom of Si (2.3 Å from the guest) lies off the sites, 2.31 Å from an atom of Ti.", "guest's nearest atoms' distances, Å": {"Si": [2.33, 2.48, 2.48], "Ti": [2.49, 2.6, 2.6, 2.69, 2.69, 2.89, 2.93]}, "guest's Bader charge, e": -1.56, "guest's Bader volume, Å³": 21.6, "guest's moment, μB": 0.0, "relaxation volume, Å³": 24.3, "atoms around the guest (x y z from it, Å)": "Si -2.03 0.00 1.15; Si 0.70 -1.85 1.50; Si 0.70 1.85 1.50; Ti -0.75 0.00 -2.38; Ti 1.51 1.83 -1.07; Ti 1.51 -1.83 -1.07; Ti -1.67 -2.10 0.10; Ti -1.67 2.10 0.10; Ti 2.50 0.00 1.45; Ti -0.48 0.00 2.89; Si -3.13 0.00 -0.97; Si 3.31 0.00 -0.99"}, "the highest saddle, in r²SCAN": {"on a hop in which": "the guest moves 2.42 Å", "guest's nearest atoms' distances, Å": {"Ti": [2.11, 2.4], "Si": [2.33, 2.33, 2.68]}, "guest's Bader charge, e": -1.27, "guest's Bader volume, Å³": 20.3, "guest's moment, μB": 0.0, "relaxation volume, Å³": 24.4, "atoms around the guest (x y z from it, Å)": "Ti -1.66 0.84 1.00; Si 0.68 -1.50 1.64; Si 0.00 0.46 -2.29; Ti 1.55 -1.50 -1.07; Si 0.48 2.20 1.44; Ti 1.42 2.24 -0.98; Ti 2.40 0.43 1.57; Si -0.04 0.44 3.00; Ti -1.87 -1.32 -2.12; Si -2.78 -1.36 0.44; Ti -0.90 -3.13 0.34; Si 3.25 0.44 -1.04"}, "path": {"about": "Energies here are r²SCAN's with the quicker settings, over form A, which is the lowest with the final ones. These hops can be repeated without end, and each round advances the guest by 1.82 Å along [0 1 0] on average.", "forms": {"A": {"energy, eV": 0.0, "form": "The guest is on a site of Si, 0.11 Å from its centre. An atom of Si (2.3 Å from the guest) lies off the sites, 2.31 Å from an atom of Ti."}, "B": {"energy, eV": 0.0, "form": "The guest is on a site of Si, 0.56 Å from its centre. An atom of Si (2.3 Å from the guest) lies off the sites, 2.27 Å from an atom of Si."}, "C": {"energy, eV": 0.21, "form": "The guest lies off the sites, 2.0 Å from the nearest."}}, "hops": [{"from": "B", "to": "C", "in which": "an atom of Si moves 1.84 Å and the guest moves 1.8 Å", "top, eV": 1.04}, {"from": "C", "to": "C", "in which": "the guest moves 2.42 Å", "top, eV": 1.22}, {"from": "C", "to": "B", "in which": "an atom of Si moves 1.84 Å and the guest moves 1.8 Å", "top, eV": 1.04}]}, "run_times": ["r²SCAN relaxation of the perfect supercell, in our DFT code (96 atoms): 67 s on 16 vCPUs (AMD EPYC).", "r²SCAN single points at the full cutoff, on the fine mesh with a search for lower electronic states, and on the coarse mesh, in our DFT code, 8 runs (96 to 97 atoms): 25 to 56 s each on one H100.", "single points in PBEsol, RPBE, optB86b-vdW, in our DFT code, 2 runs (96 to 97 atoms): 12 to 61 s each on one H100.", "relaxations of a reference crystal or molecule in each functional, in our DFT code, 8 runs (2 to 8 atoms): 6 to 63 s each on 8 vCPUs (AMD EPYC).", "a search for forms and paths with the learned potential PET-MAD-S 1.6, which only proposes structures (97 atoms): 1,243 s on 8 vCPUs (Intel Xeon).", "a stretch of the search for the lowest path, which is many r²SCAN relaxations and elastic bands, in our DFT code (97 atoms): 373 s on one H100."]}